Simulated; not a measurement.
{"subject": "Diffusion of Ru in place of Ti, with one Ti vacancy, along the (011) twin boundary of TiSi2 (C54)", "series": ["Vacancies, alone or with a guest, diffusing along the (011) twin boundary of TiSi2 (C54), in which the moving element changes", "Diffusion of Ru in place of Ti, with one Ti vacancy, along grain boundaries of TiSi2 (C54), in which the boundary changes"], "method": "Plane-wave PAW r²SCAN, at a cutoff of 450 eV, with no spin–orbit coupling, zero-point energy, tunnelling or entropy. The periodic cell has 192 sites and one defect, 11.2 Å from its images. Its size is fixed, as are the atoms at its second boundary, 12.0 Å away. The perfect crystal's cell has 96 sites, and meshes that are about as dense. A learned potential proposed the defect's forms and the hops between them, some of several atoms at once, within about 4.5 Å of the boundary. An optimiser of ours then relaxed on r²SCAN's forces the forms that might be lowest, and the forms and saddles of the lowest routes, aiming at 0.03 eV/Å, on 4 k-points and with a Gaussian smearing of 0.25 eV. Those runs had no spin. It passed by those of the host's hops that the potential, corrected by the case's DFT results, put about 0.3 eV or more under their route's top. Hops in which atoms pass from site to site in a ring round the cell, or that take an antisite about half its width from the rest of the defect, were left out. Each relaxed hop was traced from end to end, in steps that move no atom by more than about 1 Å, so a short one may have no points but its ends and its top. No frequencies were calculated. Each energy is a single point on 22 k-points, with a search for lower electronic states, extrapolated from a smearing of 0.15 eV. There the program solves a few k-points and interpolates to the rest, and the search's trials take a coarser mesh. The other methods are such single points on r²SCAN's deciding structures, on 22 k-points, scaled to their own volume of TiSi2: PBEsol (360 eV, lengths × 0.996) and RPBE (360 eV, lengths × 1.0114). Lengths, charges and moments are r²SCAN's. A route is a chain of hops that carries Ru on without end, at least partly along the named direction, and its migration barrier is its highest point over that defect's lowest form. A guest and its vacancy or extra atom travel together, within about half the cell's width, so routes on which they part are left out. Of the host's atoms only Ti was sent from site to site, so forms and routes with antisites weren't sought, though any that turned up count. They could raise or lower the barrier. Each migration barrier counts from the lowest state in its own cell, so where the boundary binds the mover it can have a higher one than the crystal and still carry more.", "known_errors": "In random cases without a gap, a second search, twice as hard and on another potential, changed the easiest direction's value by 0.03 eV on average (2% of the mean value), and by over 0.1 eV in 4 of 32, and the other direction's by 0.02 eV on average (1% of the mean value), and by over 0.1 eV in 3 of 32. In tests, mostly of metals' grain boundaries, a new search in a cell of about twice the area changed the easiest direction's value by 0.15 eV on average (8% of the mean value), and by over 0.1 eV in 7 of 12, and the other direction's by 0.13 eV on average (6% of the mean value), and by over 0.1 eV in 3 of 11. One ordered boundary or interface at 0 K isn't a real one, which is more disordered and has many routes. ", "lab_check": "Too few measurements could be compared to pass or fail our migration barriers in conducting compounds. The mean error of r²SCAN was 1.56 eV for 3 loosely measured activation energies of guests in films of TiN (205% of their size, with all of ours too high). Such measurements disagree widely, and a film may have open gaps between its grains.", "clean_boundary": {"method": "r²SCAN", "crystal": "C54", "disorientation_deg": 88.03, "energy_J_m2": 0.273, "excess_volume_A": 0.12, "work_of_separation_J_m2": 3.71, "roomiest_hole_radius_A": 2.19, "roomiest_hole_radius_in_the_bulk_A": 1.74, "repeat_in_coincidence_cells": 1, "found_by": "A search of 1,394 trials on interatomic potentials, ranked by the learned PET-MAD, varied the grains' slide, the boundary's number of atoms and its repeat, at the crystal's composition. r²SCAN relaxed the lowest candidates, and this is the lowest of those that ended soundly, or the simplest that ties with it."}, "doubts": ["Some of these results are doubtful; see the notes after them."], "in_the_perfect_crystal": [{"defect": "Ru in place of Ti, with one Ti vacancy", "searched": {"PET-MAD": {"starts": 30, "forms": 23, "paths": 148}, "r²SCAN": {"forms": 8, "paths": 7, "further_tops_looked_at": 18}}, "forms": [{"form": "A", "Ru": {"neighbours_A": {"Si": [2.49, 2.52, 2.52, 2.54, 2.67, 2.74, 2.77, 2.77, 2.78, 2.82], "Ti": [3.17, 3.2, 3.22]}, "next_atom_beyond_those_A": 4.14, "Voronoi_volume_A3": 14.0, "from_the_nearest_Ti_site_A": 0.02, "Bader_charge_e": -0.71}, "emptiest_Ti_site_before_it_was_emptied": {"neighbours_A": {"Si": [2.55, 2.55, 2.55, 2.55, 2.74, 2.74, 2.74, 2.74, 2.78, 2.78], "Ti": [3.19, 3.19, 3.19, 3.19]}, "next_atom_beyond_those_A": 4.18, "Voronoi_volume_A3": 14.0}, "nearest_atom_to_that_site_now_A": 2.38, "Ru_to_that_A": 3.2, "over_the_lowest_form_eV": {"r²SCAN": 0.0}}, {"form": "B", "Ru": {"neighbours_A": {"Si": [2.51, 2.53, 2.53, 2.54, 2.74, 2.75, 2.76, 2.77, 2.79, 2.83], "Ti": [3.19, 3.2, 3.21, 3.22]}, "next_atom_beyond_those_A": 4.14, "Voronoi_volume_A3": 14.1, "from_the_nearest_Ti_site_A": 0.03, "Bader_charge_e": -0.68}, "emptiest_Ti_site_before_it_was_emptied": {"neighbours_A": {"Si": [2.55, 2.55, 2.55, 2.55, 2.74, 2.74, 2.74, 2.74, 2.78, 2.78], "Ti": [3.19, 3.19, 3.19, 3.19]}, "next_atom_beyond_those_A": 4.18, "Voronoi_volume_A3": 14.0}, "nearest_atom_to_that_site_now_A": 2.42, "Ru_to_that_A": 4.79, "over_the_lowest_form_eV": {"r²SCAN": 0.32}}], "main_hops": [{"hop": 1, "between_forms": ["A", "A"], "atoms_that_move_A": [["Ru", 3.2]], "Ru_at_the_top": {"neighbours_A": {"Si": [2.23, 2.26, 2.4, 2.54, 2.55, 2.62, 2.86]}, "next_atom_beyond_those_A": 3.41, "Voronoi_volume_A3": 15.3, "Bader_charge_e": -1.18}, "top_over_its_two_ends_eV": {"r²SCAN": [4.12, 4.12]}, "top_over_the_lowest_form_eV": {"r²SCAN": 4.12}}, {"hop": 2, "between_forms": ["one that isn't listed", "one that isn't listed"], "atoms_that_move_A": [["Ti", 3.28]], "Ti_at_the_top": {"neighbours_A": {"Si": [2.4, 2.4, 2.46, 2.46]}, "next_atom_beyond_those_A": 3.04, "Voronoi_volume_A3": 18.0, "Bader_charge_e": 1.21}, "top_over_the_lowest_form_eV": {"r²SCAN": 4.19}}, {"hop": 3, "between_forms": ["B", "one that isn't listed"], "atoms_that_move_A": [["Ti", 3.27]], "Ti_at_the_top": {"neighbours_A": {"Si": [2.39, 2.41, 2.45, 2.48]}, "next_atom_beyond_those_A": 2.93, "Voronoi_volume_A3": 17.8, "Bader_charge_e": 1.22}, "top_over_the_lowest_form_eV": {"r²SCAN": 4.2}}, {"hop": 4, "between_forms": ["A", "B"], "atoms_that_move_A": [["Ti", 3.25]], "Ti_at_the_top": {"neighbours_A": {"Si": [2.39, 2.4, 2.41, 2.5]}, "next_atom_beyond_those_A": 2.97, "Voronoi_volume_A3": 17.7, "Bader_charge_e": 1.21}, "top_over_its_two_ends_eV": {"r²SCAN": [4.21, 3.89]}, "top_over_the_lowest_form_eV": {"r²SCAN": 4.21}}], "lowest_route_in_any_direction": {"hops_in_a_repeat": 14, "repeat_A": 4.88, "highest_hop": 4, "migration_barrier_eV": {"r²SCAN": 4.21, "PBEsol": 4.21, "RPBE": 3.9}}}], "at_the_boundary": [{"defect": "Ru in place of Ti, with one Ti vacancy", "searched": {"PET-MAD": {"starts": 59, "forms": 82, "paths": 539}, "r²SCAN": {"forms": 26, "paths": 26, "further_tops_looked_at": 18}}, "forms": [{"form": "A", "Ru": {"height_A": 3.02, "neighbours_A": {"Si": [2.45, 2.52, 2.53, 2.56, 2.59, 2.73, 2.74, 2.8, 2.81, 2.84], "Ti": [3.2, 3.2, 3.23]}, "next_atom_beyond_those_A": 4.12, "Voronoi_volume_A3": 13.9, "from_the_nearest_Ti_site_A": 0.01, "Bader_charge_e": -0.72}, "emptiest_Ti_site_before_it_was_emptied": {"height_A": 0.0, "neighbours_A": {"Si": [2.58, 2.58, 2.59, 2.59, 2.75, 2.75, 2.79, 2.79, 2.84, 2.84], "Ti": [3.22, 3.22, 3.24, 3.24]}, "next_atom_beyond_those_A": 4.2, "Voronoi_volume_A3": 15.1}, "nearest_atom_to_that_site_now_A": 2.48, "Ru_to_that_A": 3.23, "over_the_lowest_form_eV": {"r²SCAN": 0.0}}, {"form": "B", "Ru": {"height_A": 0.0, "neighbours_A": {"Si": [2.54, 2.54, 2.54, 2.55, 2.77, 2.77, 2.79, 2.8, 2.94, 2.94]}, "next_atom_beyond_those_A": 3.18, "Voronoi_volume_A3": 15.1, "from_the_nearest_Ti_site_A": 0.06, "Bader_charge_e": -0.52}, "emptiest_Ti_site_before_it_was_emptied": {"height_A": 0.0, "neighbours_A": {"Si": [2.58, 2.58, 2.59, 2.59, 2.75, 2.75, 2.79, 2.79, 2.84, 2.84], "Ti": [3.22, 3.22, 3.24, 3.24]}, "next_atom_beyond_those_A": 4.2, "Voronoi_volume_A3": 15.1}, "nearest_atom_to_that_site_now_A": 2.51, "Ru_to_that_A": 4.53, "over_the_lowest_form_eV": {"r²SCAN": 0.77}}, {"form": "C", "Ru": {"height_A": 1.71, "neighbours_A": {"Si": [2.42, 2.45, 2.5, 2.51, 2.64, 2.75], "Ti": [2.53, 2.86, 2.95]}, "next_atom_beyond_those_A": 3.18, "Voronoi_volume_A3": 14.8, "from_the_nearest_Ti_site_A": 2.36, "Bader_charge_e": -0.89}, "antisites": ["Ru on Si, 2.6 Å from the empty site", "Si on Ti, 5.0 Å from the empty site"], "element_of_the_empty_site": "Ti", "emptiest_Ti_site_before_it_was_emptied": {"height_A": 3.03, "neighbours_A": {"Si": [2.48, 2.54, 2.54, 2.57, 2.66, 2.72, 2.76, 2.76, 2.77, 2.79], "Ti": [3.18, 3.2, 3.2, 3.24]}, "next_atom_beyond_those_A": 4.16, "Voronoi_volume_A3": 13.9}, "nearest_atom_to_that_site_now_A": 2.29, "Ru_to_that_A": 2.69, "host_atoms_well_off_their_sites": 1, "over_the_lowest_form_eV": {"r²SCAN": 3.17}}, {"form": "D", "Ru": {"height_A": 0.1, "neighbours_A": {"Si": [2.34, 2.36, 2.36, 2.4, 2.42, 2.48], "Ti": [2.56, 2.67]}, "next_atom_beyond_those_A": 3.16, "Voronoi_volume_A3": 13.1, "from_the_nearest_Ti_site_A": 2.47, "Bader_charge_e": -1.37}, "emptiest_Ti_site_before_it_was_emptied": {"height_A": 3.03, "neighbours_A": {"Si": [2.48, 2.54, 2.54, 2.57, 2.66, 2.72, 2.76, 2.76, 2.77, 2.79], "Ti": [3.18, 3.2, 3.2, 3.24]}, "next_atom_beyond_those_A": 4.16, "Voronoi_volume_A3": 13.9}, "nearest_atom_to_that_site_now_A": 2.4, "Ru_to_that_A": 3.76, "over_the_lowest_form_eV": {"r²SCAN": 3.47}}, {"form": "E", "Ru": {"height_A": 0.84, "neighbours_A": {"Si": [2.35, 2.37, 2.37, 2.39, 2.64, 2.76], "Ti": [2.58]}, "next_atom_beyond_those_A": 3.08, "Voronoi_volume_A3": 15.5, "from_the_nearest_Ti_site_A": 2.1, "Bader_charge_e": -0.96}, "emptiest_Ti_site_before_it_was_emptied": {"height_A": 0.0, "neighbours_A": {"Si": [2.58, 2.58, 2.59, 2.59, 2.75, 2.75, 2.79, 2.79, 2.84, 2.84], "Ti": [3.22, 3.22, 3.24, 3.24]}, "next_atom_beyond_those_A": 4.2, "Voronoi_volume_A3": 15.1}, "nearest_atom_to_that_site_now_A": 2.23, "Ru_to_that_A": 2.82, "host_atoms_well_off_their_sites": 1, "over_the_lowest_form_eV": {"r²SCAN": 3.68}}], "main_hops": [{"hop": 1, "between_forms": ["one that isn't listed", "one that isn't listed"], "atoms_that_move_A": [["Ru", 2.83], ["Si", 1.48], ["Si", 1.26]], "Ru_at_the_top": {"height_A": 1.7, "neighbours_A": {"Si": [2.26, 2.27, 2.33, 2.33, 2.89], "Ti": [2.75, 2.79, 2.94]}, "next_atom_beyond_those_A": 3.74, "Voronoi_volume_A3": 15.2, "Bader_charge_e": -1.39}, "top_over_the_lowest_form_eV": {"r²SCAN": 4.1}}, {"hop": 2, "between_forms": ["E", "B"], "atoms_that_move_A": [["Ru", 2.06], ["Si", 1.5]], "Ru_at_the_top": {"height_A": 0.73, "neighbours_A": {"Si": [2.36, 2.38, 2.44, 2.46], "Ti": [2.55]}, "next_atom_beyond_those_A": 2.81, "Voronoi_volume_A3": 16.5, "Bader_charge_e": -0.76}, "top_over_its_two_ends_eV": {"r²SCAN": [0.44, 3.35]}, "top_over_the_lowest_form_eV": {"r²SCAN": 4.12}}, {"hop": 3, "between_forms": ["D", "C"], "atoms_that_move_A": [["Si", 2.48], ["Ru", 2.0]], "Ru_at_the_top": {"height_A": 0.12, "neighbours_A": {"Si": [2.37, 2.42, 2.42, 2.45, 2.48, 2.53], "Ti": [2.49, 2.88]}, "next_atom_beyond_those_A": 3.36, "Voronoi_volume_A3": 14.5, "Bader_charge_e": -1.05}, "top_over_its_two_ends_eV": {"r²SCAN": [0.68, 0.98]}, "top_over_the_lowest_form_eV": {"r²SCAN": 4.15}}, {"hop": 4, "between_forms": ["one that isn't listed", "one that isn't listed"], "atoms_that_move_A": [["Ru", 2.21], ["Si", 1.25]], "Ru_at_the_top": {"height_A": 2.47, "neighbours_A": {"Si": [2.32, 2.33, 2.39, 2.48, 2.56, 2.99], "Ti": [2.71]}, "next_atom_beyond_those_A": 3.31, "Voronoi_volume_A3": 15.3, "Bader_charge_e": -0.95}, "top_over_the_lowest_form_eV": {"r²SCAN": 4.16}}], "lowest_route_along_[100]": {"hops_in_a_repeat": 29, "repeat_A": {"[100]": 4.78, "[01-1]": 5.92}, "highest_hop": 4, "migration_barrier_eV": {"r²SCAN": 4.16, "PBEsol": 4.21, "RPBE": 3.81}}, "lowest_route_along_[01-1]": {"hops_in_a_repeat": 10, "repeat_A": {"[100]": 0.0, "[01-1]": 5.92}, "highest_hop": 2, "migration_barrier_eV": {"r²SCAN": 4.12, "PBEsol": 4.21, "RPBE": 3.79}}}], "result": {"in the perfect crystal": {"migration_barrier_eV": {"r²SCAN": 4.21, "PBEsol": 4.21, "RPBE": 3.9}}, "along [100]": {"migration_barrier_eV": {"r²SCAN": 4.16, "PBEsol": 4.21, "RPBE": 3.81}}, "along [01-1]": {"migration_barrier_eV": {"r²SCAN": 4.12, "PBEsol": 4.21, "RPBE": 3.79}}, "segregation_energy_eV_negative_if_bound": {"r²SCAN": -0.39, "PBEsol": -0.28, "RPBE": -0.31}, "easiest_top_over_the_lowest_state_in_the_perfect_crystal_eV": {"r²SCAN": 3.73, "PBEsol": 3.92, "RPBE": 3.48}, "easiest_direction_less_the_perfect_crystal_eV": {"r²SCAN": -0.1, "PBEsol": 0.0, "RPBE": -0.11}, "agreement": "In r²SCAN and RPBE the migration barrier is lower along the boundary. In PBEsol the difference is within 0.05 eV of zero. They span 0.11 eV, or 100% of the largest.", "with_the_segregation_energy_counted": {"about": "That difference plus the segregation energy is the change in the activation energy of the flux that this defect carries, while it's dilute and in equilibrium with the perfect crystal. A strongly bound one soon fills its sites, and then gains less. Another defect may carry more.", "easiest_direction_less_the_perfect_crystal_eV": {"r²SCAN": -0.48, "PBEsol": -0.28, "RPBE": -0.42}, "agreement": "The methods agree on the sign. In r²SCAN, PBEsol and RPBE that flux has a lower activation energy along the boundary. They span 0.20 eV, or 42% of the largest."}, "log10_rates": {"about": "The common logarithm of (kT/h) exp(−E/kT), per second, with that migration barrier as E. The prefactor is assumed, and entropies and correlation are left out, so it may be off by a few powers of ten. It's for a defect that is already there.", "at_100_C": {"easiest direction": {"r²SCAN": -42.8, "PBEsol": -44.0, "RPBE": -38.3, "spread": 5.7}, "perfect crystal": {"r²SCAN": -44.0, "PBEsol": -44.0, "RPBE": -39.8, "spread": 4.2}}, "at_400_C": {"easiest direction": {"r²SCAN": -17.7, "PBEsol": -18.4, "RPBE": -15.2, "spread": 3.2}, "perfect crystal": {"r²SCAN": -18.4, "PBEsol": -18.4, "RPBE": -16.1, "spread": 2.3}}}}, "structures": {"of": "Ru in place of Ti, with one Ti vacancy, at the boundary, relaxed in r²SCAN", "cell_A": [[9.5577, 5.9227, 0.0], [-9.5577, 5.9227, 0.0], [0.0, 0.0, 23.9105]], "boundary_at_z_A": 11.96, "symbols": "Si Si Si Si Si Si Si Si Si Si Si Si Si Si Si Si Si Si Si Si Si Si Si Si Si Si Si Si Si Si Si Si Ti Ti Ti Ti Ti Ti Ti Ti Si Si Si Si Si Si Si Si Si Si Si Si Si Si Si Si Si Si Si Si Si Si Si Si Si Si Si Si Si Si Si Si Si Si Si Si Si Si Si Si Si Si Si Si Si Si Si Si Si Si Si Si Si Si Si Si Si Si Si Si Si Si Si Si Si Si Si Si Si Si Si Si Si Si Si Si Si Si Si Si Si Si Si Si Si Si Si Si Si Si Si Si Si Si Si Si Ti Ti Ti Ti Ti Ti Ti Ti Ti Ti Ti Ti Ti Ti Ti Ti Ti Ti Ti Ti Ti Ti Ti Ti Ti Ti Ti Ti Ti Ti Ti Ti Ti Ti Ti Ti Ti Ti Ti Ti Ti Ti Ti Ti Ti Ti Ti Ti Ti Ti Ti Ti Ti Ti Ru", "lowest_form_A": [[-1.78, 11.53, 1.15], [-3.0, 8.57, 1.15], [-0.6, 9.53, 1.99], [-4.18, 6.57, 1.99], [-0.6, 9.53, 21.92], [-4.18, 6.57, 21.92], [-3.0, 8.57, 22.76], [-1.78, 11.53, 22.76], [3.0, 5.61, 1.15], [1.78, 2.65, 1.15], [4.18, 3.61, 1.99], [0.6, 0.65, 1.99], [4.18, 3.61, 21.92], [0.6, 0.65, 21.92], [1.78, 2.65, 22.76], [3.0, 5.61, 22.76], [3.0, 11.53, 1.15], [1.78, 8.57, 1.15], [4.18, 9.53, 1.99], [0.6, 6.57, 1.99], [4.18, 9.53, 21.92], [0.6, 6.57, 21.92], [1.78, 8.57, 22.76], [3.0, 11.53, 22.76], [7.78, 11.53, 1.15], [6.56, 8.57, 1.15], [8.95, 9.53, 1.99], [5.38, 6.57, 1.99], [8.95, 9.53, 21.92], [5.38, 6.57, 21.92], [6.56, 8.57, 22.76], [7.78, 11.53, 22.76], [-4.14, 10.6, 0.0], [-0.64, 7.63, 0.0], [0.64, 4.67, 0.0], [4.14, 1.71, 0.0], [0.64, 10.6, 0.0], [4.14, 7.63, 0.0], [5.42, 10.6, 0.0], [8.92, 7.63, 0.0], [-4.19, 8.43, 3.97], [-0.59, 11.39, 3.98], [-1.79, 9.46, 5.03], [-2.99, 6.47, 5.02], [-1.8, 11.24, 6.93], [-2.99, 8.3, 6.9], [-4.19, 6.4, 8.01], [-0.55, 9.29, 7.97], [-4.19, 8.23, 9.89], [-0.58, 11.24, 9.95], [-1.72, 9.23, 10.74], [-3.01, 6.25, 10.8], [-3.02, 6.25, 13.1], [-1.81, 9.21, 13.09], [-4.2, 8.22, 13.99], [-0.62, 11.18, 13.95], [-0.59, 9.33, 15.93], [-4.2, 6.38, 15.92], [-2.99, 8.31, 16.99], [-1.79, 11.29, 16.99], [-2.99, 6.48, 18.89], [-1.79, 9.44, 18.89], [-0.59, 11.39, 19.93], [-4.19, 8.43, 19.93], [0.59, 2.5, 3.98], [4.19, 5.47, 3.97], [3.0, 3.52, 5.02], [1.78, 0.56, 5.03], [3.0, 5.37, 6.94], [1.79, 2.4, 6.92], [0.59, 0.45, 7.96], [4.18, 3.41, 7.95], [0.61, 2.32, 9.97], [4.22, 5.28, 10.03], [3.06, 3.25, 10.8], [1.79, 0.32, 10.8], [1.77, 0.3, 13.11], [3.04, 3.24, 13.12], [0.6, 2.3, 13.94], [4.24, 5.26, 13.96], [4.18, 3.41, 15.92], [0.58, 0.45, 15.93], [1.78, 2.39, 16.98], [2.99, 5.36, 16.97], [1.79, 0.56, 18.89], [2.99, 3.52, 18.88], [4.19, 5.46, 19.93], [0.59, 2.51, 19.93], [0.59, 8.43, 3.99], [4.19, 11.39, 3.98], [2.99, 9.44, 5.03], [1.79, 6.48, 5.02], [2.99, 11.28, 6.93], [1.79, 8.31, 6.92], [0.6, 6.36, 7.98], [4.19, 9.33, 7.97], [0.6, 8.23, 9.97], [4.17, 11.18, 9.95], [2.99, 9.17, 10.79], [1.8, 6.24, 10.81], [1.78, 6.24, 13.11], [2.99, 9.17, 13.11], [0.57, 8.24, 13.93], [4.16, 11.18, 13.94], [4.19, 9.33, 15.94], [0.59, 6.38, 15.92], [1.78, 8.32, 16.98], [2.99, 11.28, 16.98], [1.79, 6.48, 18.89], [2.99, 9.44, 18.89], [4.19, 11.39, 19.93], [0.59, 8.43, 19.93], [5.36, 8.43, 3.98], [8.97, 11.39, 3.98], [7.78, 9.44, 5.02], [6.57, 6.49, 5.03], [7.78, 11.28, 6.93], [6.58, 8.31, 6.93], [5.36, 6.38, 8.03], [8.98, 9.33, 7.97], [5.4, 8.21, 9.93], [8.95, 11.19, 9.97], [7.78, 9.19, 10.8], [6.46, 6.16, 10.78], [6.44, 6.16, 13.1], [7.77, 9.18, 13.1], [5.39, 8.22, 13.96], [8.94, 11.19, 13.94], [8.96, 9.33, 15.92], [5.36, 6.38, 15.93], [6.57, 8.32, 16.98], [7.76, 11.28, 16.97], [6.56, 6.48, 18.89], [7.77, 9.44, 18.89], [8.97, 11.39, 19.93], [5.37, 8.43, 19.93], [-1.78, 7.5, 3.03], [-3.0, 10.46, 3.03], [-0.6, 7.4, 5.98], [-4.18, 10.36, 5.96], [-1.78, 7.29, 8.91], [-0.68, 7.18, 11.95], [-3.0, 10.25, 15.03], [-1.79, 7.31, 14.98], [-4.18, 10.36, 17.92], [-0.6, 7.4, 17.93], [-1.78, 7.5, 20.88], [-3.0, 10.46, 20.88], [3.0, 1.57, 3.03], [1.78, 4.53, 3.03], [4.19, 1.48, 5.98], [0.6, 4.44, 5.98], [1.81, 4.35, 8.95], [3.01, 1.4, 8.91], [4.13, 1.19, 11.95], [0.64, 4.22, 11.95], [1.79, 4.35, 14.96], [2.99, 1.37, 14.99], [0.6, 4.44, 17.92], [4.18, 1.47, 17.94], [3.0, 1.58, 20.88], [1.78, 4.53, 20.88], [3.0, 7.5, 3.03], [1.78, 10.46, 3.03], [4.19, 7.39, 5.98], [0.58, 10.36, 6.0], [1.77, 10.27, 8.93], [3.01, 7.28, 8.91], [4.16, 7.18, 11.95], [0.6, 10.15, 11.93], [1.78, 10.26, 14.98], [3.0, 7.31, 14.99], [0.6, 10.36, 17.93], [4.18, 7.4, 17.94], [3.0, 7.5, 20.88], [1.78, 10.46, 20.88], [7.78, 7.5, 3.03], [6.56, 10.46, 3.03], [8.96, 7.4, 5.99], [5.38, 10.36, 5.98], [6.57, 10.27, 8.92], [7.77, 7.32, 8.94], [8.9, 7.13, 11.94], [5.41, 10.12, 11.95], [6.56, 10.27, 14.98], [7.76, 7.3, 14.96], [5.37, 10.36, 17.93], [8.96, 7.4, 17.93], [7.78, 7.5, 20.88], [6.56, 10.46, 20.88], [-3.0, 10.28, 8.93]], "top_of_the_easiest_route_A": [[-1.78, 11.53, 1.15], [-3.0, 8.57, 1.15], [-0.6, 9.53, 1.99], [-4.18, 6.57, 1.99], [-0.6, 9.53, 21.92], [-4.18, 6.57, 21.92], [-3.0, 8.57, 22.76], [-1.78, 11.53, 22.76], [3.0, 5.61, 1.15], [1.78, 2.65, 1.15], [4.18, 3.61, 1.99], [0.6, 0.65, 1.99], [4.18, 3.61, 21.92], [0.6, 0.65, 21.92], [1.78, 2.65, 22.76], [3.0, 5.61, 22.76], [3.0, 11.53, 1.15], [1.78, 8.57, 1.15], [4.18, 9.53, 1.99], [0.6, 6.57, 1.99], [4.18, 9.53, 21.92], [0.6, 6.57, 21.92], [1.78, 8.57, 22.76], [3.0, 11.53, 22.76], [7.78, 11.53, 1.15], [6.56, 8.57, 1.15], [8.95, 9.53, 1.99], [5.38, 6.57, 1.99], [8.95, 9.53, 21.92], [5.38, 6.57, 21.92], [6.56, 8.57, 22.76], [7.78, 11.53, 22.76], [-4.14, 10.6, 0.0], [-0.64, 7.63, 0.0], [0.64, 4.67, 0.0], [4.14, 1.71, 0.0], [0.64, 10.6, 0.0], [4.14, 7.63, 0.0], [5.42, 10.6, 0.0], [8.92, 7.63, 0.0], [-4.19, 8.43, 3.97], [-0.59, 11.39, 3.97], [-1.78, 9.43, 5.01], [-2.99, 6.47, 5.0], [-1.78, 11.29, 6.91], [-3.0, 8.31, 6.9], [-4.2, 6.38, 7.97], [-0.57, 9.32, 7.94], [-4.2, 8.2, 9.89], [-0.59, 11.2, 9.88], [-1.54, 9.07, 10.57], [-2.97, 6.32, 10.89], [-3.12, 6.13, 13.21], [-2.0, 10.3, 12.52], [-4.15, 8.23, 13.96], [-0.52, 11.22, 14.14], [-0.59, 9.34, 15.95], [-4.23, 6.39, 15.91], [-3.01, 8.33, 17.02], [-1.8, 11.29, 16.98], [-3.01, 6.48, 18.9], [-1.79, 9.45, 18.9], [-0.6, 11.4, 19.94], [-4.2, 8.44, 19.93], [0.59, 2.5, 3.97], [4.2, 5.46, 3.97], [3.0, 3.52, 5.02], [1.79, 0.55, 5.01], [3.0, 5.35, 6.92], [1.79, 2.38, 6.91], [0.59, 0.44, 7.94], [4.18, 3.4, 7.96], [0.6, 2.28, 9.98], [4.23, 5.24, 9.96], [3.03, 3.24, 10.79], [1.79, 0.27, 10.79], [1.78, 0.3, 13.11], [3.04, 3.24, 13.11], [0.6, 2.29, 13.94], [4.18, 5.27, 13.94], [4.2, 3.42, 15.92], [0.62, 0.47, 16.0], [1.8, 2.42, 16.99], [3.0, 5.36, 16.98], [1.78, 0.56, 18.9], [3.0, 3.53, 18.89], [4.19, 5.47, 19.93], [0.59, 2.51, 19.94], [0.59, 8.42, 3.97], [4.19, 11.38, 3.97], [3.0, 9.44, 5.01], [1.79, 6.47, 5.02], [3.0, 11.28, 6.91], [1.8, 8.32, 6.91], [0.62, 6.35, 7.97], [4.19, 9.34, 7.96], [0.63, 8.17, 9.88], [4.18, 11.19, 9.95], [2.98, 9.2, 10.78], [1.79, 6.16, 10.78], [1.85, 6.16, 13.09], [2.93, 9.19, 13.09], [0.49, 8.22, 13.94], [4.13, 11.16, 13.97], [4.15, 9.33, 15.97], [0.6, 6.39, 15.94], [1.78, 8.32, 17.0], [2.97, 11.28, 17.0], [1.79, 6.48, 18.89], [2.99, 9.44, 18.9], [4.19, 11.39, 19.94], [0.59, 8.43, 19.94], [5.37, 8.43, 3.97], [8.97, 11.39, 3.97], [7.77, 9.43, 5.01], [6.57, 6.48, 5.02], [7.77, 11.26, 6.9], [6.58, 8.32, 6.93], [5.36, 6.38, 7.98], [8.97, 9.33, 7.99], [5.38, 8.25, 9.92], [9.0, 11.11, 9.89], [7.78, 9.18, 10.82], [6.41, 6.18, 10.81], [6.32, 6.31, 13.15], [7.77, 9.2, 13.11], [5.31, 8.32, 14.0], [8.95, 11.17, 14.0], [8.97, 9.34, 15.94], [5.35, 6.38, 15.91], [6.56, 8.32, 16.99], [7.76, 11.25, 17.05], [6.56, 6.48, 18.9], [7.76, 9.43, 18.91], [8.96, 11.39, 19.94], [5.36, 8.43, 19.94], [-1.78, 7.49, 3.02], [-3.0, 10.46, 3.02], [-0.59, 7.39, 5.98], [-4.18, 10.36, 5.98], [-2.98, 10.25, 8.88], [-1.77, 7.24, 8.85], [-2.93, 10.25, 14.94], [-1.8, 7.24, 15.11], [-4.18, 10.38, 17.92], [-0.6, 7.39, 17.95], [-1.78, 7.5, 20.88], [-3.0, 10.46, 20.89], [3.0, 1.57, 3.02], [1.78, 4.53, 3.03], [4.18, 1.46, 5.95], [0.6, 4.42, 5.97], [1.8, 4.3, 8.92], [2.99, 1.36, 8.9], [4.15, 1.19, 11.96], [0.65, 4.14, 11.96], [1.8, 4.33, 14.97], [2.99, 1.38, 15.0], [0.6, 4.44, 17.94], [4.17, 1.48, 17.94], [3.0, 1.58, 20.88], [1.78, 4.54, 20.88], [3.0, 7.49, 3.02], [1.78, 10.46, 3.02], [4.18, 7.4, 5.96], [0.61, 10.36, 5.95], [1.78, 10.26, 8.9], [3.0, 7.3, 8.93], [4.15, 7.2, 11.95], [0.56, 10.15, 11.95], [1.75, 10.26, 15.0], [2.94, 7.32, 14.96], [0.59, 10.37, 17.95], [4.18, 7.4, 17.94], [3.0, 7.5, 20.88], [1.77, 10.46, 20.89], [7.78, 7.5, 3.02], [6.56, 10.45, 3.02], [8.96, 7.4, 5.96], [5.38, 10.36, 5.97], [6.58, 10.29, 8.94], [7.75, 7.29, 8.95], [8.88, 7.08, 11.97], [5.41, 10.14, 11.94], [6.56, 10.26, 15.03], [7.74, 7.34, 14.98], [5.36, 10.36, 17.95], [8.95, 7.41, 17.95], [7.78, 7.5, 20.89], [6.55, 10.46, 20.89], [-1.58, 7.98, 12.68]]}, "notes_on_the_results": {"doubts": ["For Ru in place of Ti, with one Ti vacancy, at the boundary: its route along [100] passes a form with an atom on another element's site, and such routes weren't sought systematically."]}, "run_times": ["search for forms and paths on the learned potential PET-MAD, 3 runs (191 atoms): 44 to 10,309 s each on 16 vCPUs (AMD EPYC, AMD EPYC 9755).", "r²SCAN relaxations of forms, paths and saddles in the DFT code, 18 runs (191 atoms): 11 to 181 s each on one H100.", "force constants on the learned potential PET-MAD, from which DFT's optimiser starts, 11 runs (191 atoms): 59 to 552 s each on 8 vCPUs (AMD EPYC, AMD EPYC 9755, Intel Xeon).", "search for forms and paths on the learned potential PET-MAD, 21 runs (95 to 191 atoms): 2 to 4,475 s each on 8 vCPUs (AMD EPYC, AMD EPYC 9755, Intel Xeon).", "r²SCAN single point, with a search for lower electronic states, in the DFT code, 10 runs (191 to 192 atoms): 35 to 51 s each on one H100.", "PBEsol stresses of the perfect crystal, for its lattice, in the DFT code (6 atoms): 76 s on 16 vCPUs (AMD EPYC).", "PBEsol single point, with a search for lower electronic states, in the DFT code, 5 runs (191 to 192 atoms): 22 to 30 s each on one H100.", "RPBE stresses of the perfect crystal, for its lattice, in the DFT code (6 atoms): 59 s on 16 vCPUs (AMD EPYC).", "RPBE single point, with a search for lower electronic states, in the DFT code, 5 runs (191 to 192 atoms): 22 to 26 s each on one H100.", "r²SCAN relaxations of forms, paths and saddles in the DFT code, 17 runs (95 atoms): 196 to 1,194 s each on 8 vCPUs (AMD EPYC 9755).", "r²SCAN single point, with a search for lower electronic states, in the DFT code, 7 runs (95 to 96 atoms): 472 to 600 s each on 8 vCPUs (AMD EPYC, AMD EPYC 9755).", "PBEsol single point, with a search for lower electronic states, in the DFT code, 4 runs (95 to 96 atoms): 206 to 252 s each on 8 vCPUs (AMD EPYC, AMD EPYC 9755).", "RPBE single point, with a search for lower electronic states, in the DFT code, 4 runs (95 to 96 atoms): 165 to 208 s each on 8 vCPUs (AMD EPYC, AMD EPYC 9755)."]}